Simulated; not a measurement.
{"series": "The 180° wall on (10-10), the zigzag inversion boundary IDB*, in AlN, a bulk crystal strained across its polar axis, by +2% in both directions, with c relaxed, as in a film, with a defect at (0.333, 0.667, 0) of the non-polar parent's cell, in a supercell of 216 sites", "what_changes": "the defect", "about": "These values are gathered from the members' own records, and the series may have further members that aren't given here. A pair of members is compared in the methods that have both. The methods disagree on it if two put it in opposite orders, each by more than any stated margin, and it's otherwise too close to tell if one is within that margin. Signs are counted likewise. A percentage is null where the mean size is within the margin. Agreement between methods doesn't show that they're right.", "quantities": [{"quantity": "the defect's binding energy to the wall, in eV", "methods_and_checks": ["Plane-wave PAW DFT at 0 K in the DFT code. The structures are r²SCAN+rVV10's, and the other methods are single points on those, scaled to their own lattices. No measured binding energy was found. In cells of 1.5 to 2.25 times the area, those of 54 cases in wurtzites changed on average by 7% of their mean size (one more took another form), three in PbTiO₃ by 27% and nine in HfO₂ by 23%."], "members": [{"member": "B in place of Al, neutral", "r²SCAN+rVV10": 0.091, "r²SCAN": 0.098, "PBEsol": 0.076, "LDA": 0.078, "HSE06": 0.093}, {"member": "Hf in place of Al, with a charge of +1", "r²SCAN+rVV10": 0.067, "r²SCAN": 0.062, "PBEsol": 0.074, "LDA": 0.08, "HSE06": 0.079}, {"member": "Mg in place of Al, with a charge of −1", "r²SCAN+rVV10": 0.113, "r²SCAN": 0.108, "PBEsol": 0.113, "LDA": 0.118, "HSE06": 0.112}, {"member": "Sc in place of Al, neutral", "r²SCAN+rVV10": 0.132, "r²SCAN": 0.126, "PBEsol": 0.134, "LDA": 0.142, "HSE06": 0.133}, {"member": "Si in place of Al, with a charge of +1", "r²SCAN+rVV10": 0.078, "r²SCAN": 0.078, "PBEsol": 0.075, "LDA": 0.076, "HSE06": 0.079}, {"member": "Y in place of Al, neutral", "r²SCAN+rVV10": 0.148, "r²SCAN": 0.141, "PBEsol": 0.157, "LDA": 0.164, "HSE06": 0.155}], "agreement": {"margin": 0.02, "all methods": {"on_each_member's_sign": {"agree": 6, "disagree": 0}, "on_each_pair's_order": {"agree": 9, "disagree": 0, "too_close_to_tell": 6}}, "r²SCAN against r²SCAN+rVV10": {"on_each_member's_sign": {"agree": 6, "disagree": 0}, "on_each_pair's_order": {"agree": 10, "disagree": 0, "too_close_to_tell": 5}, "mean_difference": -0.00267, "mean_absolute_difference_as_percent_of_the_mean_size": 4.8, "mean_absolute_difference_in_changes_between_members_as_percent_of_their_mean_size": 14.9}, "PBEsol against r²SCAN+rVV10": {"on_each_member's_sign": {"agree": 6, "disagree": 0}, "on_each_pair's_order": {"agree": 10, "disagree": 0, "too_close_to_tell": 5}, "mean_difference": 0.0, "mean_absolute_difference_as_percent_of_the_mean_size": 5.7, "mean_absolute_difference_in_changes_between_members_as_percent_of_their_mean_size": 25.8}, "LDA against r²SCAN+rVV10": {"on_each_member's_sign": {"agree": 6, "disagree": 0}, "on_each_pair's_order": {"agree": 10, "disagree": 0, "too_close_to_tell": 5}, "mean_difference": 0.00483, "mean_absolute_difference_as_percent_of_the_mean_size": 9.4, "mean_absolute_difference_in_changes_between_members_as_percent_of_their_mean_size": 33.1}, "HSE06 against r²SCAN+rVV10": {"on_each_member's_sign": {"agree": 6, "disagree": 0}, "on_each_pair's_order": {"agree": 9, "disagree": 0, "too_close_to_tell": 6}, "mean_difference": 0.00367, "mean_absolute_difference_as_percent_of_the_mean_size": 3.8, "mean_absolute_difference_in_changes_between_members_as_percent_of_their_mean_size": 14.3}}}, {"quantity": "the barrier of the step through the defect, as the mean of its two directions, less the clean wall's, in eV", "methods_and_checks": ["Plane-wave PAW DFT at 0 K in the DFT code. The structures are r²SCAN+rVV10's, and the other methods are single points on those, scaled to their own lattices. These barriers are for a periodic cell, and none has been checked against a measurement. In AlN eight defects' effects on one changed by 100% of their mean size, on average, in a cell of twice the area. The wall was held flat, so that all the rows of atoms in one plane reverse together. A wall that moves row by row meets lower barriers."], "members": [{"member": "B in place of Al, neutral", "r²SCAN+rVV10": -0.142, "r²SCAN": -0.153, "PBEsol": -0.113, "LDA": -0.112, "HSE06": -0.139}, {"member": "Hf in place of Al, with a charge of +1", "r²SCAN+rVV10": -0.231, "r²SCAN": -0.234, "PBEsol": -0.226, "LDA": -0.232, "HSE06": -0.239}, {"member": "Mg in place of Al, with a charge of −1", "r²SCAN+rVV10": -0.023, "r²SCAN": -0.016, "PBEsol": -0.01, "LDA": -0.032, "HSE06": -0.011}, {"member": "Sc in place of Al, neutral", "r²SCAN+rVV10": -0.015, "r²SCAN": -0.008, "PBEsol": -0.035, "LDA": -0.043, "HSE06": -0.011}, {"member": "Si in place of Al, with a charge of +1", "r²SCAN+rVV10": 0.568, "r²SCAN": 0.572, "PBEsol": 0.52, "LDA": 0.525, "HSE06": 0.587}, {"member": "Y in place of Al, neutral", "r²SCAN+rVV10": 0.142, "r²SCAN": 0.149, "PBEsol": 0.106, "LDA": 0.108, "HSE06": 0.14}], "agreement": {"margin": 0.02, "all methods": {"on_each_member's_sign": {"agree": 4, "disagree": 0, "too_close_to_tell": 2}, "on_each_pair's_order": {"agree": 14, "disagree": 0, "too_close_to_tell": 1}}, "r²SCAN against r²SCAN+rVV10": {"on_each_member's_sign": {"agree": 4, "disagree": 0, "too_close_to_tell": 2}, "on_each_pair's_order": {"agree": 14, "disagree": 0, "too_close_to_tell": 1}, "mean_difference": 0.00183, "mean_absolute_difference_as_percent_of_the_mean_size": 3.5, "mean_absolute_difference_in_changes_between_members_as_percent_of_their_mean_size": 2.5}, "PBEsol against r²SCAN+rVV10": {"on_each_member's_sign": {"agree": 4, "disagree": 0, "too_close_to_tell": 2}, "on_each_pair's_order": {"agree": 14, "disagree": 0, "too_close_to_tell": 1}, "mean_difference": -0.0095, "mean_absolute_difference_as_percent_of_the_mean_size": 13.5, "mean_absolute_difference_in_changes_between_members_as_percent_of_their_mean_size": 11.5}, "LDA against r²SCAN+rVV10": {"on_each_member's_sign": {"agree": 5, "disagree": 0, "too_close_to_tell": 1}, "on_each_pair's_order": {"agree": 14, "disagree": 0, "too_close_to_tell": 1}, "mean_difference": -0.0142, "mean_absolute_difference_as_percent_of_the_mean_size": 12.9, "mean_absolute_difference_in_changes_between_members_as_percent_of_their_mean_size": 9.9}, "HSE06 against r²SCAN+rVV10": {"on_each_member's_sign": {"agree": 4, "disagree": 0, "too_close_to_tell": 2}, "on_each_pair's_order": {"agree": 14, "disagree": 0, "too_close_to_tell": 1}, "mean_difference": 0.00467, "mean_absolute_difference_as_percent_of_the_mean_size": 4.3, "mean_absolute_difference_in_changes_between_members_as_percent_of_their_mean_size": 3.7}}}, {"quantity": "the highest climb to pass the defect, in the harder direction, less the clean wall's barrier, in eV", "methods_and_checks": ["Plane-wave PAW DFT at 0 K in the DFT code. The structures are r²SCAN+rVV10's, and the other methods are single points on those, scaled to their own lattices. These barriers are for a periodic cell, and none has been checked against a measurement. In AlN eight defects' effects on one changed by 100% of their mean size, on average, in a cell of twice the area. The wall was held flat, so that all the rows of atoms in one plane reverse together. A wall that moves row by row meets lower barriers."], "members": [{"member": "B in place of Al, neutral", "r²SCAN+rVV10": 0.091, "r²SCAN": 0.098, "PBEsol": 0.076, "LDA": 0.078, "HSE06": 0.093}, {"member": "Hf in place of Al, with a charge of +1", "r²SCAN+rVV10": 0.116, "r²SCAN": 0.108, "PBEsol": 0.116, "LDA": 0.123, "HSE06": 0.123}, {"member": "Mg in place of Al, with a charge of −1", "r²SCAN+rVV10": 0.15, "r²SCAN": 0.148, "PBEsol": 0.152, "LDA": 0.148, "HSE06": 0.151}, {"member": "Sc in place of Al, neutral", "r²SCAN+rVV10": 0.144, "r²SCAN": 0.138, "PBEsol": 0.146, "LDA": 0.155, "HSE06": 0.145}, {"member": "Si in place of Al, with a charge of +1", "r²SCAN+rVV10": 0.64, "r²SCAN": 0.643, "PBEsol": 0.59, "LDA": 0.599, "HSE06": 0.659}, {"member": "Y in place of Al, neutral", "r²SCAN+rVV10": 0.245, "r²SCAN": 0.247, "PBEsol": 0.204, "LDA": 0.211, "HSE06": 0.242}], "agreement": {"margin": 0.02, "all methods": {"on_each_member's_sign": {"agree": 6, "disagree": 0}, "on_each_pair's_order": {"agree": 13, "disagree": 0, "too_close_to_tell": 2}}, "r²SCAN against r²SCAN+rVV10": {"on_each_member's_sign": {"agree": 6, "disagree": 0}, "on_each_pair's_order": {"agree": 13, "disagree": 0, "too_close_to_tell": 2}, "mean_difference": -0.000667, "mean_absolute_difference_as_percent_of_the_mean_size": 2.0, "mean_absolute_difference_in_changes_between_members_as_percent_of_their_mean_size": 3.4}, "PBEsol against r²SCAN+rVV10": {"on_each_member's_sign": {"agree": 6, "disagree": 0}, "on_each_pair's_order": {"agree": 14, "disagree": 0, "too_close_to_tell": 1}, "mean_difference": -0.017, "mean_absolute_difference_as_percent_of_the_mean_size": 7.9, "mean_absolute_difference_in_changes_between_members_as_percent_of_their_mean_size": 12.9}, "LDA against r²SCAN+rVV10": {"on_each_member's_sign": {"agree": 6, "disagree": 0}, "on_each_pair's_order": {"agree": 14, "disagree": 0, "too_close_to_tell": 1}, "mean_difference": -0.012, "mean_absolute_difference_as_percent_of_the_mean_size": 7.8, "mean_absolute_difference_in_changes_between_members_as_percent_of_their_mean_size": 12.6}, "HSE06 against r²SCAN+rVV10": {"on_each_member's_sign": {"agree": 6, "disagree": 0}, "on_each_pair's_order": {"agree": 14, "disagree": 0, "too_close_to_tell": 1}, "mean_difference": 0.0045, "mean_absolute_difference_as_percent_of_the_mean_size": 2.4, "mean_absolute_difference_in_changes_between_members_as_percent_of_their_mean_size": 4.1}}}]}